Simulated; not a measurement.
{"series": "Adsorption of fluorinating gases on GaN(0001), with OH on three in four of the top Ga atoms and H₂O on the rest", "what_changes": "the gas", "about": "These values are gathered from the members' own records, and the series may have further members that aren't given here. A pair of members is compared in the methods that have both. The methods disagree on it if two put it in opposite orders, each by more than any stated margin, and it's otherwise too close to tell if one is within that margin. Signs are counted likewise. A percentage is null where the mean size is within the margin. Agreement between methods doesn't show that they're right.", "quantities": [{"quantity": "adsorption energy, in eV", "methods_and_checks": ["Plane-wave PAW DFT, with one adsorbate in a periodic slab's cell. A learned potential proposed the poses, r²SCAN+rVV10 relaxed the best, and the other functionals took its lowest structure, which they relaxed again on metals and left as it was elsewhere, so another form may be lower in them. Each value is for the lowest structure found in which the adsorbate stays whole, counted from the clean slab and the free adsorbate, and is negative for binding. A member that reacted in every start, or in effect in its lowest structure, is missing. Reactions weren't searched for and no barrier was calculated, so a member with no remark on a lower product may be only metastable too. Members can also differ in their cell, as each one's coverage shows, and unlike surfaces in their slab's thickness and in how fully they're ended."], "members": [{"member": "HF", "note": "1.0 per nm²; H bonded to the surface's O at 1.26 Å, hydrogen-bonded; counted from a metastable form of the clean slab; its class is unchecked against measurements", "r²SCAN+rVV10": -0.96, "rev-vdW-DF2": -0.9, "RPBE-D3": -0.71, "HSE06-D3": -0.9, "ωB97M-V": -0.8}, {"member": "F2", "note": "1.0 per nm²; no bond to the surface; counted from a metastable form of the clean slab; the search also met a lower product of a reaction, at -3.19 eV in r²SCAN+rVV10; its class is unchecked against measurements", "r²SCAN+rVV10": -0.25, "rev-vdW-DF2": -0.29, "RPBE-D3": -0.21, "HSE06-D3": 0.06, "ωB97M-V": 0.11}, {"member": "NF3", "note": "1.0 per nm²; hydrogen-bonded; counted from a metastable form of the clean slab; the search also met a lower product of a reaction, at -4.21 eV in r²SCAN+rVV10; its class is unchecked against measurements", "r²SCAN+rVV10": -0.23, "rev-vdW-DF2": -0.16, "RPBE-D3": -0.11, "HSE06-D3": -0.16, "ωB97M-V": -0.21}, {"member": "SF6", "note": "1.0 per nm²; no bond to the surface; counted from a metastable form of the clean slab; its class is unchecked against measurements", "r²SCAN+rVV10": -0.24, "rev-vdW-DF2": -0.16, "RPBE-D3": -0.17, "HSE06-D3": -0.19, "ωB97M-V": -0.22}, {"member": "ClF3", "note": "1.0 per nm²; Cl bonded to the surface's O at 2.04 Å, hydrogen-bonded; counted from a metastable form of the clean slab; the search also met a lower product of a reaction, at -2.57 eV in r²SCAN+rVV10; its class is unchecked against measurements", "r²SCAN+rVV10": -0.97, "rev-vdW-DF2": -0.94, "RPBE-D3": -0.7, "HSE06-D3": -0.71, "ωB97M-V": -0.57}, {"member": "XeF2", "note": "1.0 per nm²; hydrogen-bonded; counted from a metastable form of the clean slab; the search also met a lower product of a reaction, at -0.83 eV in r²SCAN+rVV10; its class is unchecked against measurements", "r²SCAN+rVV10": -0.45, "rev-vdW-DF2": -0.34, "RPBE-D3": -0.3, "HSE06-D3": -0.41, "ωB97M-V": -0.43}], "agreement": {"margin": 0.05, "all methods": {"on_each_member's_sign": {"agree": 5, "disagree": 1}, "on_each_pair's_order": {"agree": 10, "disagree": 2, "too_close_to_tell": 3}}, "rev-vdW-DF2 against r²SCAN+rVV10": {"on_each_member's_sign": {"agree": 6, "disagree": 0}, "on_each_pair's_order": {"agree": 10, "disagree": 0, "too_close_to_tell": 5}, "mean_difference": 0.0517, "mean_absolute_difference_as_percent_of_the_mean_size": 12.6, "mean_absolute_difference_in_changes_between_members_as_percent_of_their_mean_size": 15.0}, "RPBE-D3 against r²SCAN+rVV10": {"on_each_member's_sign": {"agree": 6, "disagree": 0}, "on_each_pair's_order": {"agree": 11, "disagree": 0, "too_close_to_tell": 4}, "mean_difference": 0.15, "mean_absolute_difference_as_percent_of_the_mean_size": 29.0, "mean_absolute_difference_in_changes_between_members_as_percent_of_their_mean_size": 28.4}, "HSE06-D3 against r²SCAN+rVV10": {"on_each_member's_sign": {"agree": 5, "disagree": 1}, "on_each_pair's_order": {"agree": 11, "disagree": 0, "too_close_to_tell": 4}, "mean_difference": 0.132, "mean_absolute_difference_as_percent_of_the_mean_size": 25.5, "mean_absolute_difference_in_changes_between_members_as_percent_of_their_mean_size": 32.8}, "ωB97M-V against r²SCAN+rVV10": {"on_each_member's_sign": {"agree": 5, "disagree": 1}, "on_each_pair's_order": {"agree": 11, "disagree": 0, "too_close_to_tell": 4}, "mean_difference": 0.163, "mean_absolute_difference_as_percent_of_the_mean_size": 31.6, "mean_absolute_difference_in_changes_between_members_as_percent_of_their_mean_size": 50.5}}}]}